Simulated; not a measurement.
{"series": "Pairs of a vacancy of O with a defect on a site of O in rutile SnO2, at the charge +2", "what_changes": "the partner", "about": "These values are gathered from the members' own records, and the series may have further members that aren't given here. A pair of members is compared in the methods that have both. The methods disagree on it if two put it in opposite orders, each by more than any stated margin, and it's otherwise too close to tell if one is within that margin. Signs are counted likewise. A percentage is null where the mean size is within the margin. Agreement between methods doesn't show that they're right.", "quantities": [{"quantity": "the relaxation volume with the Fermi level tied to the conduction band's edge, in Å³", "methods_and_checks": ["Plane-wave PAW DFT, from supercells' stresses, with each method on its own lattice. Against measurements, and as a share of their mean size, HSE06 missed the volumes of 12 dopants in Si, Ge, GaAs and diamond by 20% on average, the pressure shifts of 16 levels in Si, Ge, GaAs and InP by 19%, and the traceless dipoles of 6 defects in Si and diamond by 26%, with every clear sign right. Most of those levels' shifts are largely the band's own. No other host was checked, and so no oxide or nitride."], "members": [{"member": "N on a site of O", "HSE06": 21.6, "DD-r²SCAN": 20.9, "r²SCAN": 20.9}, {"member": "a vacancy of O", "HSE06": 20.0, "DD-r²SCAN": 19.0, "r²SCAN": 19.2}], "agreement": {"margin": 0.7, "all methods": {"on_each_member's_sign": {"agree": 2, "disagree": 0}, "on_each_pair's_order": {"agree": 1, "disagree": 0}}, "DD-r²SCAN against HSE06": {"on_each_member's_sign": {"agree": 2, "disagree": 0}, "on_each_pair's_order": {"agree": 1, "disagree": 0}, "mean_difference": -0.85, "mean_absolute_difference_as_percent_of_the_mean_size": 4.1, "mean_absolute_difference_in_changes_between_members_as_percent_of_their_mean_size": 18.7}, "r²SCAN against HSE06": {"on_each_member's_sign": {"agree": 2, "disagree": 0}, "on_each_pair's_order": {"agree": 1, "disagree": 0}, "mean_difference": -0.75, "mean_absolute_difference_as_percent_of_the_mean_size": 3.6, "mean_absolute_difference_in_changes_between_members_as_percent_of_their_mean_size": 6.2}}}]}